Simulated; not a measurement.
{"property": "binding of a point defect to a dislocation", "host": "Ru", "host_structure": "hcp", "dislocation": "basal ⟨a⟩ edge dislocation", "burgers_vector": "1/3⟨11-20⟩, 2.69 Å long", "line": "⟨1-100⟩", "glide_plane": "(0001)", "defect": "Rh in place of Ru", "series": ["Substitutes for Ru, and its vacancy, at the basal ⟨a⟩ edge dislocation in Ru, by defect", "Rh in place of Ru at the dislocations of Ru, by dislocation", "Substitutional Rh at the basal ⟨a⟩ edge dislocation in hcp elements, by host"], "definition": "The defect's energy in the perfect crystal less that at its best place found at the core, each over the same cell without it, so that a positive value means attraction. The defect is defined by the atoms added and removed, and may take any shape.", "cell": "A periodic cell of 744 atoms, 9.3 Å long along the line, has two straight dislocations of opposite sign. Each lies 23 Å from the nearest other, and the cell was strained to cancel its mean normal stresses across the line, which leaves shear stresses of up to 1.7 GPa. Like dislocations repeat every 42 Å on a glide plane, which makes a split or spread core narrower than a lone one. One dislocation takes the defect.", "method": "Plane-wave PAW DFT in our DFT code, at 0 K, with no vibrations or spin–orbit coupling. Every run has a cutoff of 330 eV (the middle of its fade, and below the program's default for many elements), with our DFT code's larger frozen core for Ru, and Gaussian smearing of 0.25 eV. PBEsol relaxed the structures, at its own lattice. The values in r²SCAN and RPBE are single points on those, scaled to each one's own volume. Each supercell's energy follows our DFT code's search for lower electronic states, magnetic ones included. The reference is a perfect supercell of 256 atoms with the same length along the line. Forces are under 0.02 eV/Å, with the atoms over 11 Å across the line from the defect held, on a 1×1×2 k-mesh that is shifted by a quarter step. Half-shifted meshes of 2×2×6 and 3×3×7 in the two cells, run from the same moments with no new search, change PBEsol's binding by +0.00 eV, which is added to each method's value. They also decide between places within 0.08 eV.", "search": "At the core the learned potential PET-MAD made 47 relaxations, from unlike sites and from random leaps. DFT relaxed 6 structures: the lowest of those and some sites picked for their strain or bonding. The perfect crystal was searched likewise, with 1 in DFT.", "known_errors": "This kind of calculation narrowly missed its check against measurements. r²SCAN gave 9 of 13 bindings within a factor of 1.5 (median error 18%), while H in Al, N in Fe, O in Ta and Ag in Al were 36 to 70% too weak. Differences between like cases had 13 of 16 signs right, but a median error of 53%, where 50% was allowed. That covers only the hosts Al, Fe, Ni, Cu, Ag, Ta and W. In a test with embedded-atom potentials, this cell bound a vacancy 35% more strongly in Mg and 9% more strongly in Zr than a cell over twice as wide. In 5 DFT repeats, a line at least half as long again changed the binding by 0.015 eV (3%) on average. In 11 random cases, a search twice as wide and from another seed changed none by over 0.03 eV (3%). On nine bindings in Al, Cu, Mo and W, eight of them in smaller cells, r²SCAN in VASP differed by 0.012 eV (2%) on average, and by at most 0.035 eV (9%). On 27 in Al, Nb and Ta it differed by 0.029 eV (4%) on average, and most for Fe, whose moments differed too: by 0.12 eV (14%) in Ta, and by 0.23 eV in Nb, where our DFT code found no binding. In 58 tests of r²SCAN, PBEsol and RPBE on small cells, these settings gave forces within 0.5% of those at 600 eV with the default cores.", "binding_energy_eV": {"PBEsol": 0.24, "r²SCAN": 0.28, "RPBE": 0.27}, "agreement": "All find attraction. They span 0.04 eV, or 15% of their mean size.", "by_place": {"about": "PBEsol's binding at each unlike place that it relaxed, on the relaxations' mesh, plus the finer meshes' change of the best place's binding. So the other rows can be 0.1 eV off.", "columns": ["x from the core's middle (Å)", "y", "the clean site's volume (% over the crystal's)", "nearest atoms", "binding (eV)"], "rows": [[-1.4, 1.8, 11.2, "11 Ru at 2.58–3.00 Å", 0.24], [0.2, 1.8, 8.9, "12 Ru at 2.57–3.20 Å", 0.22], [3.4, 1.8, 12.0, "12 Ru at 2.59–3.19 Å", 0.17], [-3.5, -0.4, -2.5, "11 Ru at 2.50–2.71 Å", 0.12], [8.3, -10.9, -0.2, "12 Ru at 2.63–2.70 Å", 0.0, "between the dislocations"], [-2.3, -2.6, -5.0, "12 Ru at 2.56–2.69 Å", -0.02]]}, "structures_in_PBEsol": {"about": "Of the main states. Atoms are given in Å from the guest, with z along the line, and at the core y normal to (0001). The crystal's nearest neighbours are 2.66 Å apart. A Löwdin charge depends on its basis, and suits only a comparison of the two places.", "clean_core": {"atoms_unlike_the_crystal's_by_common_neighbour_analysis_in_4.66_ang_of_line": {"fcc": 4, "other": 10}}, "at_the_core": {"ang_from_the_core's_middle": 2.3, "side": "away from the extra half-plane (stretched)", "clean_site's_Voronoi_volume_percent_over_the_crystal's": 11.2, "nearest_atoms": "11 Ru at 2.58–3.00 Å", "ang_off_its_site": 0.27, "host_atoms_that_moved_over_0.3_bonds": 0, "Lowdin_charge_e": 0.15, "moment_added_to_the_cell_muB": 0.0, "atoms": ["Rh 0.00 0.00 0.00", "Ru 0.35 -2.29 -1.12", "Ru 0.17 2.09 1.53", "Ru -1.29 2.10 -0.83", "Ru -1.35 0.03 2.33", "Ru -0.89 -2.27 1.24", "Ru 1.67 2.06 -0.75", "Ru 1.47 0.01 2.40", "Ru -1.54 0.00 -2.40", "Ru -2.88 0.08 -0.09", "Ru 1.85 0.03 -2.28", "Ru 1.60 -2.24 1.19", "Ru -2.14 -2.21 -1.04", "Ru 3.36 -0.02 0.00", "Ru 0.19 2.07 -3.08", "Ru -2.68 2.13 1.50", "Ru 2.80 -2.26 -1.11"]}, "in_the_perfect_crystal": {"nearest_atoms": "12 Ru at 2.64–2.70 Å", "ang_off_its_site": 0.01, "host_atoms_that_moved_over_0.3_bonds": 0, "Lowdin_charge_e": 0.2, "moment_added_to_the_cell_muB": 0.0, "atoms": ["Rh 0.00 0.00 0.00", "Ru 0.00 -2.14 1.55", "Ru 0.00 2.14 1.55", "Ru 1.35 -2.13 -0.78", "Ru -1.35 -2.13 -0.78", "Ru 1.35 2.14 -0.78", "Ru -1.35 2.14 -0.78", "Ru -2.70 0.00 0.00", "Ru -1.35 0.00 -2.33", "Ru 1.35 0.00 2.34", "Ru -1.35 0.00 2.34", "Ru 1.35 0.00 -2.33", "Ru 2.70 0.00 0.00", "Ru 2.69 -2.12 1.55", "Ru 2.69 2.12 1.55", "Ru -2.69 -2.12 1.55", "Ru -2.69 2.12 1.55", "Ru 0.00 -2.12 -3.11", "Ru 0.00 2.12 -3.11"]}}, "run_times": ["PBEsol relaxation of the host alone in the dipole's cell, with a search for lower electronic states, in our DFT code (744 atoms): 293 s on one H200.", "a search of a defect's sites and shapes, with the learned potential PET-MAD, 2 runs (256 to 744 atoms): 107 to 203 s each on 16 vCPUs (Intel Xeon).", "PBEsol relaxation of the defect in the dipole's cell, with a search for lower electronic states, in our DFT code, 6 runs (744 atoms): 192 to 207 s each on one H200.", "PBEsol single point of the host alone in the dipole's cell, on a finer mesh, in our DFT code, 2 runs (744 atoms): 91 to 172 s each on one H200.", "PBEsol single point of the defect in the dipole's cell, on a finer mesh, in our DFT code, 3 runs (744 atoms): 90 to 175 s each on one H200.", "PBEsol single point of the defect in the dipole's cell, on a finer mesh, in our DFT code, which lacked memory, which ended unfinished: 581 s on 32 vCPUs (AMD EPYC).", "PBEsol single point of the defect in the dipole's cell, on a finer mesh, in our DFT code, 2 runs (744 atoms): 114 to 115 s each on one H100.", "r²SCAN single point of the defect in the dipole's cell, with a search for lower electronic states, in our DFT code (744 atoms): 336 s on one H200.", "r²SCAN single point of the host alone in the dipole's cell, with a search for lower electronic states, in our DFT code (744 atoms): 313 s on one H200.", "RPBE single point of the defect in the dipole's cell, with a search for lower electronic states, in our DFT code (744 atoms): 205 s on one H100.", "RPBE single point of the host alone in the dipole's cell, with a search for lower electronic states, in our DFT code (744 atoms): 185 s on one H200.", "PBEsol relaxation of the host alone in the perfect supercell, with a search for lower electronic states, in our DFT code (256 atoms): 671 s on 16 vCPUs (AMD EPYC).", "PBEsol relaxation of the defect in the perfect supercell, with a search for lower electronic states, in our DFT code (256 atoms): 1,052 s on 16 vCPUs (AMD EPYC).", "PBEsol single point of the host alone in the perfect supercell, on a finer mesh, in our DFT code (256 atoms): 28 s on one H200.", "PBEsol single point of the defect in the perfect supercell, on a finer mesh, in our DFT code (256 atoms): 29 s on one H100.", "r²SCAN single point of the defect in the perfect supercell, with a search for lower electronic states, in our DFT code (256 atoms): 1,867 s on 16 vCPUs (AMD EPYC).", "r²SCAN single point of the host alone in the perfect supercell, with a search for lower electronic states, in our DFT code (256 atoms): 1,040 s on 16 vCPUs (AMD EPYC).", "RPBE single point of the defect in the perfect supercell, with a search for lower electronic states, in our DFT code (256 atoms): 642 s on 16 vCPUs (AMD EPYC).", "RPBE single point of the host alone in the perfect supercell, with a search for lower electronic states, in our DFT code (256 atoms): 582 s on 16 vCPUs (AMD EPYC)."]}